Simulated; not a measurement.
{"formula": "Cs3Sb2Br9", "space_group": "P-3m1", "property": "orbital make-up of the electronic states", "method": {"name": "r²SCAN+rVV10, with Löwdin's projections of the states", "program": "our DFT code", "known_error": "In our tests on 61 crystals, our DFT code and VASP agreed within 0.05 eV on a centre and 1 point on a share nine times in ten, but another choice of orbitals often changes a share by 10 to 60% of itself, and typically moves a centre by 0.1 eV, or by 0.3 for an early metal's d and 0.7 for a metal's p."}, "notes": ["Our DFT code projects the states on free atoms' orbitals, made orthogonal by Löwdin's method, and our own script averages over energy, so counts and shares are approximate.", "A shell's centre is the mean energy of the middle 80% of its filled states, over all its element's atoms, and its marks are the means around their 10% and 90% points. Its count includes its share of the bonds, so a formally empty shell has one too.", "Energies are from the valence-band top, and states are counted down to −17 eV. A shell may have gaps between its marks, so its centre is a mean and needn't be a level. Weight in a distant band can pull a mark far out, and the centre too.", "The shares of the highest filled and the lowest empty state are means over any states that are degenerate with them. Those within 0.3 eV can differ, since a flatter band nearby can outweigh that state.", "The rest of the states lies in shells that aren't named, such as most elements' outer s, or in no orbital, as between the atoms. Most metals' empty p shells aren't projected on, so their neighbours' counts and shares take in part of that weight.", "The empty d shell of Cs isn't projected on, so the other atoms' shares take in part of that weight.", "These states are calculated without spin–orbit coupling, which would split Br 4p, Cs 5p and Sb 5p.", "The remaining notes are on the crystal's structure and ground state.", "The gap of a halide in r²SCAN+rVV10 is typically 25 to 35% too narrow, by our tests.", "With spin–orbit coupling a gap in r²SCAN+rVV10 is usually too narrow, so it needn't be nearer the real one than the gap without."], "values": {"filled_shells": {"Cs 5p": {"electrons_per_atom": 6.0, "centre_eV": -7.81, "lower_mark_eV": -7.9, "upper_mark_eV": -7.8}, "Sb 5s": {"electrons_per_atom": 1.9, "centre_eV": -7.98, "lower_mark_eV": -12.5, "upper_mark_eV": -0.6}, "Sb 5p": {"electrons_per_atom": 2.2, "centre_eV": null, "lower_mark_eV": null, "upper_mark_eV": -2.8}, "Br 4p": {"electrons_per_atom": 5.5, "centre_eV": -2.4, "lower_mark_eV": -4.3, "upper_mark_eV": -1.4}}, "shares_within_0.3_eV_of_the_valence_band_top_percent": {"Br 4p": 72, "Sb 5s": 24, "Sb 5p": 2, "the rest": 1}, "shares_within_0.3_eV_of_the_conduction_band_bottom_percent": {"Sb 5p": 64, "Br 4p": 25, "Sb 5s": 1, "the rest": 10}, "shares_of_the_highest_filled_state_percent": {"Br 4p": 73, "Sb 5s": 26, "the rest": 1}, "shares_of_the_lowest_empty_state_percent": {"Sb 5p": 62, "Br 4p": 23, "Sb 5s": 2, "the rest": 12}}, "structure": {"cell": {"a": 7.829, "c": 9.668}, "sites": [["Cs", "1a", 0, 0, 0], ["Cs", "2d", "1/3", "2/3", 0.3305], ["Sb", "2d", "1/3", "2/3", 0.8087], ["Br", "3e", 0.5, 0, 0], ["Br", "6i", 0.1676, 0.8324, 0.6602]], "relaxed_in": "r²SCAN+rVV10", "starting_structure": "a guess, made by putting other elements into another crystal's structure, and relaxing or resizing it with learned potentials"}, "ground_state": {"method": "r²SCAN+rVV10", "program": "our DFT code", "energy_above_hull_meV_per_atom": 0, "magnetic_order": "none"}, "notes_on_the_results": {"notes": ["Part of Sb 5p lies far down, among the s bands, which pull its lower mark down to −13.8 eV, and can pull its centre too, which comes out at −5.08 eV, so neither is given as a value.", "The highest energy at which Cs 5p holds most of the states is −7.72 eV, and the next band begins 2.75 eV above that.", "The remaining notes are on the crystal's structure and ground state.", "The crystal's relaxation began in space group C2/m with 14 atoms in the primitive cell, and ended within 0.03 Å of the higher symmetry of space group P-3m1."]}, "run_times": {"this_property": ["Our DFT code, r²SCAN+rVV10 single point with density of states (14 atoms, 48 k-points, 384-point k-mesh for the density of states): 53 s on 16 vCPUs (Intel Xeon)."]}}